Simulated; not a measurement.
{"material": "R-3m PtCoO₂(0001) on P6₃/mmc BaAgSb(0001)", "family": "metals on semiconductors and insulators", "design": {"substrate": "BaAgSb", "film": "PtCoO2", "fit": 1}, "method": "One abrupt interface between two stoichiometric slabs in vacuum, at 0 K, with the film strained to the substrate. Indices are on the axes of each space group's standard setting. Each crystal was relaxed beforehand in r²SCAN+rVV10 in VASP. The learned potential PET-MAD ranked its faces and endings, and with D3 chose the arrangement, and but for magnetic metals and some other magnets set the film's thinning and inner displacements and each slab's far face, which DFT holds as they are. r²SCAN+rVV10 in our DFT code (PAW, 480 eV, dipole correction) relaxed up to 6 Å on each side of the interface, and the same atoms of each slab alone, for up to three pairs of endings. The values are those of the pair with the highest work of separation less the cost of its two cuts, which is the potential's less what the bare slabs gain in DFT. Band edges are those of the unstrained bulk crystals in HSE06, plus any spin–orbit shift from r²SCAN in VASP, lined up by the atoms' potentials in each slab's middle, and followed to the interface along any field there.", "check_against_measurements": {"summary": "The barriers were compared with published measurements on 249 pairs, whatever face was measured and with a pair's two barriers related by its measured gap, and were 0.45 eV off for electrons and 0.53 for holes (root mean square), with the largest misses on wide gaps. Their differences between two substrates under one metal beat predicting none, though for electrons only narrowly without the gaps of over 5 eV, but those between two metals on one substrate didn't: they were 0.44 eV off against 0.38, though 70% of those measured at 0.2 eV or more had the right sign. The works were compared with those of 62 pairs, mostly from liquid drops on ceramics or glass and then raised by 28% (the median by which the solid metals' calculated surface energies exceed their liquids' measured surface tensions), and were 0.76 J/m² too high on average, most of all on nitrides, SiC and diamond, and their differences were worse than predicting none (1.04 against 0.54 J/m²). The dipole is unchecked. Where two metals' barriers were calculated to differ by 0.65 eV or more, the measured difference was typically a third of that, so a ranking of metals is the calculation's, and may not hold in real contacts. The 25 electron barriers that were calculated at 0.6 eV or less, with 1.5 eV or more for holes, were 0.5 eV too low on average. About a fifth of the library was added after this comparison: most of its magnets, ordered alloys and semimetals, every crystal of over 24 atoms, and those with Pr, Nd or a noble gas. Eleven electron barriers with those metals, seven of them Cr's, were then 0.77 eV off, or 0.43 without Cr on BN, which was 2.2 eV too low. Three more were stopped unfinished.", "properties": {"electron barrier": {"bar": "missed, with an error in a change of substrate of 0.63 eV, against a bar of 0.40 and 1.31 for predicting no change", "least_change_taken_as_resolved": "0.65 eV"}, "hole barrier": {"bar": "missed, with an error in a change of substrate of 0.80 eV, against a bar of 0.40 and 1.71 for predicting no change", "least_change_taken_as_resolved": "0.8 eV"}}, "failed": {"a barrier's change between two metals on one substrate": "an error of 0.44 eV, against a bar of 0.40 and 0.38 for predicting no change", "work of separation": "an error in a change of 1.04 J/m², against a bar of 0.45 and 0.54 for predicting no change"}}, "known_limit": "Against measurements of liquid metals on crystals with a gap, this method's works of separation did worse than predicting no change. They are those of ideal, clean faces, and can be many times the measured ones, above all on diamond, SiC and nitrides.", "warnings": ["BaAgSb's bare levels, and so the dipole, are those of its partly filled plane, and may be far from a real surface's.", "Nothing tests whether the two crystals would react, or whether this interface could be grown. Other faces, endings or oxygen contents can give very different values."], "caution": "Some of these results are doubtful; see the notes after them.", "substrate": {"formula": "BaAgSb", "space_group": "P6_3/mmc", "lattice_lengths_A": [4.844, 4.844, 9.208], "face": "(0001)", "cells_in_the_ending": 2, "outer_planes_before_relaxing": "Ba, Ag₂Sb₂ at 2.3 Å", "hse06_gap_eV": 0.35, "r2scan_rvv10_gap_without_spin_orbit_coupling_eV": 0.26, "spin_orbit_coupling_included": true, "bare_ionisation_energy_eV": 1.09, "bare_electron_affinity_eV": 0.74}, "film": {"formula": "PtCoO2", "space_group": "R-3m", "lattice_lengths_A": [2.815, 2.815, 17.819], "face": "(0001)", "cells_in_the_ending": 1, "outer_planes_before_relaxing": "O, Co at 1.0 Å, O at 1.9 Å", "note": "The lattice lengths are the unstrained crystal's, and the bare levels the strained film's.", "bare_work_function_eV": 7.91}, "fit": "6 cells of PtCoO₂(0001) on 2 of BaAgSb(0001), with [10-10] along [2-1-10], in 40.6 Å² and 78 atoms; the film is strained by −0.7% and −0.7% in the plane and +0.4% along its normal", "values": {"electron_barrier_eV": 0.89, "hole_barrier_eV": -0.53, "work_of_separation_J_per_m2": 1.98, "shortest_distance_across_A": 2.55, "interface_dipole_eV": 6.29}, "standard_errors": {"electron_barrier_eV": 0.53, "hole_barrier_eV": 0.53, "interface_dipole_eV": 0.53}, "definitions": {"electron_barrier_eV": "The substrate's conduction edge less the Fermi level.", "hole_barrier_eV": "The Fermi level less the substrate's valence edge.", "work_of_separation_J_per_m2": "The energy to part the interface into two relaxed slabs, with the film still strained.", "shortest_distance_across_A": "The shortest distance between an atom of the substrate and one of the film.", "interface_dipole_eV": "How far joining raises the film's levels against the substrate's, from where a common vacuum level puts them.", "standard_errors": "Rough allowances for tied endings, a field in a slab, charge in r²SCAN's bands or a semimetal's gap on the k-mesh. They aren't statistical, and leave out the method's own error."}, "search": ["the learned potential PET-MAD, with D3's dispersion, relaxed 32 placings of 2 pairs of endings, and has a work of separation of 1.90 J/m² for this one", "BaAgSb(0001) is made neutral by a partly filled outer plane, and ends, before relaxing and in 2 cells of its face, in Ba, Ag₂Sb₂ at 2.3 Å", "PtCoO₂ ends, before relaxing and in one cell of its face, in O, Co at 1.0 Å, O at 1.9 Å"], "other_endings": ["in the same DFT with PtCoO₂ ending in Pt, O at 2.0 Å, Co at 3.0 Å, which ranks 0.68 J/m² behind: electron barrier 0.81 eV, hole barrier −0.46 eV, dipole +3.79 eV and work of separation 1.24 J/m² (its joined cell's furthest atom, of Pt, moved 0.30 Å; less sure, for charge in r²SCAN's own bands and a negative barrier)"], "bonding": "shortest distance across 2.55 Å (O–Ba, the film's atom first); contacts within 1.17 times their covalent radii and 0.7 Å of both atoms' shortest: O–Ba 7.4 per nm² at 2.55–2.56 Å", "structure": {"cell_A": [[-2.422, 4.195, 0.0], [-7.266, -4.195, 0.0], [0.0, 0.0, 48.0]], "symbols": "Ba Ag Sb Ag Sb Ba Ba Ag Sb Ag Sb Ba Ba Ag Sb Ag Sb Ba Ba Ag Sb Ag Sb Ba Ba Ag Sb Ag Sb Ba Pt O Co O Pt O Co O Pt O Co O Pt O Co O Pt O Co O Pt O Co O Pt O Co O Pt O Co O Pt O Co O Pt O Co O Pt O Co O Pt O Co O", "substrate_atoms": 30, "positions_from_the_learned_potential_A": [[-0.12, -0.07, 6.59], [-2.47, 1.37, 8.66], [-2.41, -1.39, 8.62], [-4.78, -2.76, 8.42], [-7.26, -1.4, 8.38], [-7.24, -4.18, 10.84], [-4.87, -0.01, 10.78], [-4.84, 2.8, 13.12], [-2.42, 1.4, 13.12], [-7.27, -1.4, 13.12], [-4.84, -2.8, 13.12], [0.0, 0.0, 15.42], [-4.84, 0.0, 15.42], [-2.42, 1.4, 17.73], [-4.84, 2.8, 17.73], [-4.84, -2.8, 17.73], [-7.27, -1.4, 17.73], [0.0, 0.0, 20.03], [-4.84, 0.0, 20.03], [-4.84, 2.8, 22.33], [-2.42, 1.4, 22.33], [-7.27, -1.4, 22.33], [-4.84, -2.8, 22.33], [-2.45, 4.18, 24.74], [-4.83, 0.01, 24.71], [-2.4, 1.4, 27.06], [-4.86, 2.78, 26.87], [-7.29, 1.38, 26.99], [-7.26, -1.4, 26.79], [-4.86, 0.01, 29.47], [-4.05, -1.37, 41.41], [-4.05, -1.39, 39.29], [-8.09, 0.0, 38.35], [-4.86, -2.79, 37.38], [-4.86, -2.8, 35.38], [-4.85, -2.79, 33.4], [-6.48, 0.0, 32.43], [-8.07, -0.0, 31.48], [-6.47, -2.77, 41.41], [-6.47, -2.79, 39.29], [-3.24, 2.8, 38.35], [-0.01, 0.0, 37.38], [-0.01, 0.0, 35.37], [-0.01, 0.0, 33.39], [-1.62, 2.79, 32.39], [-3.24, 2.78, 31.49], [-6.47, 0.03, 41.41], [-6.47, 0.0, 39.29], [-0.82, 1.4, 38.35], [-7.28, -1.39, 37.38], [-7.28, -1.4, 35.38], [-7.27, -1.4, 33.39], [-6.47, -2.81, 32.39], [-0.82, 1.39, 31.5], [-1.62, 0.03, 41.41], [-1.63, 0.0, 39.29], [-5.66, 1.4, 38.35], [-2.43, -1.39, 37.38], [-2.43, -1.4, 35.38], [-2.44, -1.4, 33.4], [-4.04, 1.41, 32.43], [-5.67, 1.41, 31.46], [-8.89, -1.37, 41.41], [-1.63, 2.8, 39.29], [-3.24, 0.0, 38.35], [-2.43, 1.4, 37.38], [-2.43, 1.4, 35.38], [-2.43, 1.4, 33.4], [-1.62, -0.0, 32.4], [-3.25, 0.0, 31.47], [-4.05, 1.43, 41.41], [-4.05, 1.4, 39.29], [-5.66, -1.4, 38.35], [-4.86, 0.0, 37.38], [-4.85, -0.0, 35.38], [-4.85, -0.0, 33.41], [-4.05, -1.39, 32.43], [-5.66, -1.39, 31.47]], "relaxed_positions_A": [[-0.12, -0.07, 6.59], [-2.47, 1.37, 8.66], [-2.41, -1.39, 8.62], [-4.78, -2.76, 8.42], [-7.26, -1.4, 8.38], [-7.24, -4.18, 10.84], [-4.87, -0.01, 10.78], [-4.84, 2.8, 13.12], [-2.42, 1.4, 13.12], [-7.27, -1.4, 13.12], [-4.84, -2.8, 13.12], [0.0, 0.0, 15.42], [-4.84, 0.0, 15.42], [-2.42, 1.4, 17.73], [-4.84, 2.8, 17.73], [-4.84, -2.8, 17.73], [-7.27, -1.4, 17.73], [0.0, 0.0, 20.03], [-4.84, 0.0, 20.03], [-4.84, 2.8, 22.33], [-2.42, 1.4, 22.33], [-7.27, -1.4, 22.33], [-4.84, -2.8, 22.33], [-2.44, 4.18, 24.69], [-4.82, 0.01, 24.67], [-2.37, 1.43, 27.12], [-4.85, 2.8, 26.95], [-7.26, 1.4, 26.97], [-7.26, -1.39, 26.89], [-4.87, -0.01, 29.5], [-4.05, -1.38, 41.45], [-4.05, -1.4, 39.33], [-8.09, -0.01, 38.38], [-4.86, -2.8, 37.41], [-4.86, -2.8, 35.4], [-4.87, -2.8, 33.43], [-6.49, -0.0, 32.45], [-8.08, -0.01, 31.48], [-6.47, -2.78, 41.45], [-6.47, -2.8, 39.33], [-3.24, 2.79, 38.38], [-0.01, -0.0, 37.41], [-0.02, -0.0, 35.4], [-0.01, -0.01, 33.41], [-1.63, 2.79, 32.4], [-3.25, 2.79, 31.48], [-6.47, 0.02, 41.45], [-6.47, -0.0, 39.33], [-0.82, 1.39, 38.38], [-7.28, -1.4, 37.41], [-7.28, -1.4, 35.4], [-7.28, -1.4, 33.42], [-6.48, -2.81, 32.41], [-0.82, 1.39, 31.5], [-1.63, 0.02, 41.45], [-1.63, -0.0, 39.33], [-5.67, 1.39, 38.38], [-2.44, -1.4, 37.41], [-2.44, -1.4, 35.4], [-2.44, -1.39, 33.42], [-4.05, 1.41, 32.44], [-5.68, 1.41, 31.47], [-8.89, -1.38, 41.45], [-1.63, 2.79, 39.33], [-3.24, -0.01, 38.38], [-2.44, 1.39, 37.41], [-2.44, 1.4, 35.4], [-2.44, 1.39, 33.42], [-1.62, -0.0, 32.41], [-3.25, 0.0, 31.48], [-4.05, 1.42, 41.45], [-4.05, 1.39, 39.33], [-5.67, -1.4, 38.38], [-4.86, -0.0, 37.41], [-4.86, -0.0, 35.41], [-4.86, 0.0, 33.43], [-4.06, -1.39, 32.46], [-5.67, -1.4, 31.48]], "largest_force_eV_per_A": 0.024}, "notes_on_the_results": {"warnings": ["The Fermi level has reached r²SCAN's own valence band, whose carriers hold it back, so the barriers are less sure. The edges are read just behind the relaxed atoms.", "A negative barrier's size isn't reliable, since the edges were corrected after the charge had settled, and the k-mesh misses the band's extremum. It means that there is little or no barrier, and that the other is about the gap."]}, "run_times": ["structure search with the learned potential PET-MAD and D3 (78 atoms): 179 s on 16 vCPUs (AMD EPYC).", "r²SCAN+rVV10 potentials and edges of a bulk crystal in our DFT code (6 atoms): 6 s on 16 vCPUs (AMD EPYC).", "HSE06 band edges of a bulk crystal in our DFT code (6 atoms): 11 s on 16 vCPUs (AMD EPYC).", "r²SCAN+rVV10 relaxation of a slab in our DFT code, 5 runs (30 to 78 atoms): 57 to 179 s each on 16 vCPUs (AMD EPYC, Intel Xeon).", "r²SCAN+rVV10 single point of a slab in our DFT code, 5 runs (30 to 78 atoms): 52 to 370 s each on 16 vCPUs (AMD EPYC, Intel Xeon)."]}